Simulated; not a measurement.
{"material": "amorphous Si₆₆La₃₄ oxynitride with 6% N", "family": "silicate, aluminate and oxynitride glasses", "design": {"Al": 0, "Mg": 0, "Sr": 0, "La": 34, "Y": 0, "Sc": 0, "Ta": 0, "Ti": 0, "nitrogen": 6}, "nominal_atomic_percent": {"Si": 23.77, "La": 12.24, "O": 60.15, "N": 3.84}, "method": "One small cell of this glass, which a learned potential quenched from the melt. r²SCAN in the DFT code relaxed the atoms without spin, in a cell whose volume the potential had set, and HSE06 was run on the result. A gap lies between a cell's highest filled and lowest empty levels at Γ, so tail and defect states count. The formation energy is from the elements' crystals and O₂ and N₂ molecules, with no correction. The quench is many orders of magnitude faster than any real melt's, and the glass has no hydrogen or pores, so a deposited film may be denser or lighter. This composition may crystallise, unmix or lose nitrogen when it is really melted.", "check_against_measurements": "None of these values has been checked against measurements.", "atoms_in_the_cell": {"La": 9, "N": 3, "O": 47, "Si": 19}, "shows_crystalline_order": false, "formation_energy_ev_per_atom": -3.05, "r2scan_gap_ev": 3.905, "hse06_gap_ev": 4.996, "relaxation": {"converged": true, "steps": 16, "energy_change_ev": -0.161, "largest_force_left_ev_per_angstrom": 0.04}, "structure_from_the_learned_potential": {"cubic_cell_side_angstrom": 10.446, "positions_angstrom": {"La": [[3.087, 3.559, 3.451], [5.0, 8.551, 6.042], [1.978, 9.455, 0.088], [7.077, 8.664, 2.957], [7.204, 5.018, 1.319], [2.996, 5.459, 10.364], [6.691, 4.311, 5.183], [2.123, 7.821, 4.063], [0.634, 3.574, 6.239]], "N": [[3.91, 9.479, 8.479], [3.937, 5.504, 8.17], [10.224, 2.623, 10.077]], "O": [[0.402, 4.878, 4.418], [0.088, 0.659, 1.169], [0.384, 5.072, 0.519], [5.25, 2.453, 4.323], [2.875, 4.563, 5.714], [4.514, 1.151, 2.189], [3.222, 6.059, 2.372], [0.852, 7.551, 0.232], [3.951, 3.474, 1.017], [7.399, 8.112, 5.345], [9.144, 2.731, 2.117], [8.92, 4.848, 9.176], [2.058, 1.966, 5.01], [8.884, 4.542, 6.526], [5.409, 4.983, 3.238], [8.142, 0.793, 9.638], [9.107, 9.085, 2.153], [1.165, 0.01, 6.492], [5.719, 10.179, 4.216], [9.695, 0.657, 3.657], [3.866, 7.93, 0.138], [5.796, 7.516, 8.656], [5.957, 6.987, 1.845], [3.2, 9.877, 5.151], [6.045, 9.659, 10.253], [0.16, 6.66, 2.654], [0.103, 10.353, 8.98], [8.299, 2.671, 4.696], [3.336, 1.316, 7.18], [9.289, 9.344, 6.723], [8.27, 5.619, 3.64], [8.704, 6.602, 0.849], [4.544, 7.7, 3.819], [1.056, 4.472, 8.464], [5.609, 5.324, 10.166], [8.701, 6.983, 7.462], [5.138, 6.051, 5.896], [7.155, 1.204, 2.792], [9.633, 1.525, 7.554], [6.756, 5.177, 7.806], [1.414, 2.841, 1.982], [3.638, 1.25, 9.97], [6.063, 1.923, 0.269], [2.864, 7.184, 6.175], [1.302, 9.46, 2.623], [9.891, 7.294, 5.044], [5.752, 1.015, 8.341]], "Si": [[8.788, 7.916, 6.121], [4.762, 6.432, 2.817], [2.519, 0.687, 5.861], [5.507, 5.855, 8.649], [3.632, 5.761, 6.515], [10.275, 10.434, 7.314], [10.276, 10.108, 2.477], [10.397, 4.259, 9.591], [8.369, 5.416, 7.748], [4.132, 0.678, 8.438], [6.551, 0.701, 9.74], [9.803, 5.992, 3.953], [5.625, 1.149, 3.48], [0.09, 2.318, 1.313], [10.281, 6.592, 1.033], [4.907, 8.608, 9.538], [4.494, 2.003, 0.763], [9.604, 1.305, 9.226], [8.565, 1.831, 3.392]]}}, "structure_relaxed_by_dft": {"cubic_cell_side_angstrom": 10.446, "positions_angstrom": {"La": [[3.204, 3.471, 3.484], [5.013, 8.522, 6.026], [1.973, 9.399, 0.13], [7.242, 8.364, 2.976], [7.081, 4.898, 1.274], [2.987, 5.342, 10.4], [6.705, 4.268, 5.248], [2.085, 7.727, 4.104], [0.54, 3.561, 6.171]], "N": [[3.783, 9.522, 8.548], [3.85, 5.434, 8.165], [10.161, 2.626, 10.07]], "O": [[0.364, 4.922, 4.408], [0.197, 0.706, 1.201], [0.283, 5.098, 0.489], [5.241, 2.324, 4.451], [2.821, 4.589, 5.646], [4.608, 1.199, 2.17], [3.19, 5.968, 2.408], [0.756, 7.561, 0.268], [4.229, 3.533, 1.058], [7.376, 8.078, 5.461], [9.373, 2.839, 2.197], [8.808, 4.831, 9.212], [2.045, 1.947, 4.97], [8.86, 4.653, 6.546], [5.357, 4.916, 3.365], [8.158, 0.69, 9.55], [9.101, 9.159, 2.035], [1.185, 10.444, 6.446], [5.972, 10.11, 3.97], [9.668, 0.671, 3.645], [3.827, 7.872, 0.123], [5.644, 7.536, 8.534], [5.885, 6.845, 1.863], [3.319, 9.936, 5.177], [6.008, 9.611, 10.19], [0.059, 6.683, 2.665], [0.163, 10.369, 8.968], [8.574, 2.787, 4.783], [3.294, 1.376, 7.209], [9.316, 9.356, 6.733], [8.179, 5.684, 3.669], [8.578, 6.59, 0.921], [4.498, 7.634, 3.849], [0.936, 4.451, 8.424], [5.584, 5.381, 10.098], [8.712, 7.033, 7.58], [5.112, 6.016, 5.936], [7.201, 1.647, 2.818], [9.662, 1.518, 7.536], [6.719, 5.228, 7.768], [1.611, 2.937, 1.735], [3.688, 1.354, 9.974], [6.16, 1.87, 0.205], [2.864, 7.2, 6.203], [1.257, 9.432, 2.698], [9.84, 7.295, 5.08], [5.733, 0.952, 8.288]], "Si": [[8.779, 7.911, 6.202], [4.714, 6.35, 2.881], [2.555, 0.711, 5.859], [5.421, 5.863, 8.573], [3.587, 5.739, 6.501], [10.322, 10.44, 7.302], [10.267, 10.136, 2.475], [10.309, 4.275, 9.573], [8.327, 5.47, 7.791], [4.09, 0.706, 8.451], [6.559, 0.626, 9.671], [9.729, 6.004, 3.975], [5.738, 1.158, 3.45], [0.213, 2.369, 1.28], [10.168, 6.601, 1.05], [4.824, 8.595, 9.507], [4.615, 2.029, 0.744], [9.615, 1.286, 9.206], [8.687, 1.977, 3.437]]}}, "run_times": ["a learned potential's quench at 7 K/ps in LAMMPS, 4 melts to a run, 4 runs (397 to 400 atoms): 3,238 to 4,984 s each on 4 vCPUs (AMD EPYC).", "a learned potential's quench of 6 small cells in LAMMPS (78 atoms): 182 s on 4 vCPUs (AMD EPYC).", "r²SCAN relaxation, 6 runs (78 to 83 atoms): 31 to 148 s each on 16 vCPUs (AMD EPYC, Intel Xeon).", "r²SCAN single point, 6 runs (78 to 83 atoms): 9 to 14 s each on 16 vCPUs (AMD EPYC, Intel Xeon).", "HSE06 single point, 6 runs (78 to 83 atoms): 15 to 27 s each on 16 vCPUs (AMD EPYC, Intel Xeon)."]}